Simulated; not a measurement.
{"series": "Wet etching by HF with H₃O⁺, with 3 further water molecules: Ge–OGeH₃, with GeH₃ or OH on the centre", "what_changes": "the number of OH groups on the centre", "about": "These values are gathered from the members' own records, and the series may have further members that aren't given here. A pair of members is compared in the methods that have both. The methods disagree on it if two put it in opposite orders, each by more than any stated margin, and it's otherwise too close to tell if one is within that margin. Signs are counted likewise. A percentage is null where the mean size is within the margin. Agreement between methods doesn't show that they're right.", "quantities": [{"quantity": "the free-energy barrier at 25 °C, in kJ/mol, as the largest rise from the separate reactants, their complex or an intermediate", "methods_and_checks": ["Each cluster is a free molecule, whose name gives the bond that breaks after a dash, or as atoms 1 and 2 of its SMILES, and one step's rate isn't a film's etch rate. The functionals' values are def2-TZVPD single points by PySCF 2.15.1, in SMD water unless another continuum is named, on B3LYP-D4's structures, which a learned potential proposed, and with B3LYP-D4's vibrations. Any CCSD(T) is Psi4 1.11's DLPNO, with MP2's correction to the basis limit and ωB97M-V's solvation. The separate reactants are the cluster alone, and the etchant with its waters, each at 1 mol/L but for water, which is pure. Every method's barrier is along the path whose top is the lowest found by ωB97M-V, though it may start from a minimum beside that path, and every method's highest free energy is on that same path, which needn't be the lowest by the other methods. These calculations missed their check against measurements. ωB97M-V's barriers are 13 kJ/mol (17%) off on average for molecules in water, and order 49 of 53 clearly different pairs rightly, but its differences are about as far off as the measured ones are large. Against films' etch rates it's 27 kJ/mol (30%) off for Si, Ge and their compounds, and 44 (54%) too low for metals' oxides. It orders only 24 of 35 clear pairs of films rightly, and wrongly makes nitride faster than silica in dilute HF, and Ge slower than Si in H₂O₂.", "The etchant's parts start together, and the cost of bringing them together from a dilute bath is left out."], "members": [{"member": "Ge(GeH₃)₃–OGeH₃", "note": "Associative. Its zero leaves out the coming together of HF and H₃O⁺ from a dilute bath, whose free energy is +21 kJ/mol by ωB97M-V at 1 mol/L, from three waters round each. Its record lists a doubt.", "ωB97M-V": 8.9, "PBE0-D3(BJ)": 21.9, "r²SCAN-D4": 20.7, "LC-ωPBE-D3(BJ)": 14.1, "ωB97M-V in C-PCM": 27.5}, {"member": "Ge(GeH₃)₂(OH)–OGeH₃", "note": "Direct. Its zero leaves out the coming together of HF and H₃O⁺ from a dilute bath, whose free energy is +21 kJ/mol by ωB97M-V at 1 mol/L, from three waters round each. Its record lists a doubt.", "ωB97M-V": 15.4, "PBE0-D3(BJ)": 24.2, "r²SCAN-D4": 23.2, "LC-ωPBE-D3(BJ)": 20.1, "ωB97M-V in C-PCM": 21.8}, {"member": "Ge(GeH₃)(OH)₂–OGeH₃", "note": "Associative. Its zero leaves out the coming together of HF and H₃O⁺ from a dilute bath, whose free energy is +21 kJ/mol by ωB97M-V at 1 mol/L, from three waters round each.", "ωB97M-V": 21.5, "PBE0-D3(BJ)": 28.0, "LC-ωPBE-D3(BJ)": 28.4, "ωB97M-V in C-PCM": 27.5}, {"member": "Ge(OH)₃–OGeH₃", "note": "Associative. Its zero leaves out the coming together of HF and H₃O⁺ from a dilute bath, whose free energy is +21 kJ/mol by ωB97M-V at 1 mol/L, from three waters round each.", "ωB97M-V": 37.6, "PBE0-D3(BJ)": 38.8, "r²SCAN-D4": 31.0, "LC-ωPBE-D3(BJ)": 41.8, "ωB97M-V in C-PCM": 43.7}]}, {"quantity": "the path's highest free energy above the separate reactants at 25 °C, in kJ/mol", "methods_and_checks": ["Each cluster is a free molecule, whose name gives the bond that breaks after a dash, or as atoms 1 and 2 of its SMILES, and one step's rate isn't a film's etch rate. The functionals' values are def2-TZVPD single points by PySCF 2.15.1, in SMD water unless another continuum is named, on B3LYP-D4's structures, which a learned potential proposed, and with B3LYP-D4's vibrations. Any CCSD(T) is Psi4 1.11's DLPNO, with MP2's correction to the basis limit and ωB97M-V's solvation. The separate reactants are the cluster alone, and the etchant with its waters, each at 1 mol/L but for water, which is pure. Every method's barrier is along the path whose top is the lowest found by ωB97M-V, though it may start from a minimum beside that path, and every method's highest free energy is on that same path, which needn't be the lowest by the other methods. These calculations missed their check against measurements. ωB97M-V's barriers are 13 kJ/mol (17%) off on average for molecules in water, and order 49 of 53 clearly different pairs rightly, but its differences are about as far off as the measured ones are large. Against films' etch rates it's 27 kJ/mol (30%) off for Si, Ge and their compounds, and 44 (54%) too low for metals' oxides. It orders only 24 of 35 clear pairs of films rightly, and wrongly makes nitride faster than silica in dilute HF, and Ge slower than Si in H₂O₂.", "The etchant's parts start together, and the cost of bringing them together from a dilute bath is left out."], "members": [{"member": "Ge(GeH₃)₃–OGeH₃", "ωB97M-V": 8.9, "PBE0-D3(BJ)": 20.7, "r²SCAN-D4": 20.7, "LC-ωPBE-D3(BJ)": 13.7, "ωB97M-V in C-PCM": 27.5}, {"member": "Ge(GeH₃)₂(OH)–OGeH₃", "ωB97M-V": 14.3, "PBE0-D3(BJ)": 24.2, "r²SCAN-D4": 23.2, "LC-ωPBE-D3(BJ)": 20.1, "ωB97M-V in C-PCM": 21.8}, {"member": "Ge(GeH₃)(OH)₂–OGeH₃", "ωB97M-V": 21.5, "PBE0-D3(BJ)": 28.0, "LC-ωPBE-D3(BJ)": 28.4, "ωB97M-V in C-PCM": 21.8}, {"member": "Ge(OH)₃–OGeH₃", "ωB97M-V": 37.6, "PBE0-D3(BJ)": 38.8, "r²SCAN-D4": 31.0, "LC-ωPBE-D3(BJ)": 41.8, "ωB97M-V in C-PCM": 43.7}]}]}